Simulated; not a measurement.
{"formula": "FrLi2As", "space_group": "Pmmn", "property": "band gap", "method": {"name": "HSE06, without phonons or spin–orbit coupling, but for the values that name the coupling", "program": "dft", "known_error": "In our tests on 27 semiconductors to which it gave under 1 eV, HSE06 missed the measured gap by 0.2 eV on average."}, "notes": ["The change that spin–orbit coupling makes to the gap is from HSE06 made self-consistent with it.", "The remaining notes are on the crystal's structure and ground state.", "Nearly all the compounds of Fr from which the hull is built are copies of like elements' compounds, so a missing competing phase is likelier than usual."], "values": {"band_gap_eV": 0.98, "gap_type": "direct", "valence_top_at": "Γ", "conduction_bottom_at": "Γ", "least_direct_gap_eV": 0.98, "band_gap_with_spin_orbit_eV": 0.96, "least_direct_gap_with_spin_orbit_eV": 0.96}, "structure": {"origin_choice": 2, "cell": {"a": 4.482, "b": 7.058, "c": 6.861}, "sites": [["Fr", "2a", 0.25, 0.25, 0.0918], ["Li", "4e", 0.25, 0.0653, 0.5752], ["As", "2b", 0.25, 0.75, 0.3776]], "relaxed_in": "r²SCAN+rVV10", "starting_structure": "a guess, made by putting other elements into another crystal's structure, with its cell estimated from like compounds, by learned potentials and a fit to DFT's volumes"}, "ground_state": {"method": "r²SCAN+rVV10", "program": "dft", "energy_above_hull_meV_per_atom": 0, "band_gap_eV": 0.74, "band_gap_with_spin_orbit_eV": 0.74, "magnetic_order": "none"}, "run_times": {"this_property": ["HSE06 single point with band energies (8 atoms, 64 k-points, bands at 2 k-points): 33 s on 16 vCPUs (Intel Xeon).", "HSE06 single point (8 atoms, 16 k-points): 11 s on 16 vCPUs (Intel Xeon).", "HSE06+SOC single point (8 atoms, 16 k-points): 3.5 min on 16 vCPUs (Intel Xeon).", "Together these used 68 vCPU-minutes."]}}